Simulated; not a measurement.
{"series": "Wet etching by F⁻, with 6 further water molecules: Si–OSiH₃, with OH or CH₃ on the centre", "what_changes": "the number of CH₃ groups on the centre", "about": "These values are gathered from the members' own records, and the series may have further members that aren't given here. A pair of members is compared in the methods that have both. The methods disagree on it if two put it in opposite orders, each by more than any stated margin, and it's otherwise too close to tell if one is within that margin. Signs are counted likewise. A percentage is null where the mean size is within the margin. Agreement between methods doesn't show that they're right.", "quantities": [{"quantity": "the free-energy barrier at 25 °C, in kJ/mol, as the largest rise from the separate reactants, their complex or an intermediate", "methods_and_checks": ["Each cluster is a free molecule, whose name gives the bond that breaks after a dash, or as atoms 1 and 2 of its SMILES, and one step's rate isn't a film's etch rate. The functionals' values are def2-TZVPD single points by PySCF 2.15.1, in SMD water unless another continuum is named, on B3LYP-D4's structures, which a learned potential proposed, and with B3LYP-D4's vibrations. Any CCSD(T) is Psi4 1.11's DLPNO, with MP2's correction to the basis limit and ωB97M-V's solvation. The separate reactants are the cluster alone, and the etchant with its waters, each at 1 mol/L but for water, which is pure. Every method's barrier is along the path whose top is the lowest found by ωB97M-V, though it may start from a minimum beside that path, and every method's highest free energy is on that same path, which needn't be the lowest by the other methods. These calculations missed their check against measurements. ωB97M-V's barriers are 13 kJ/mol (17%) off on average for molecules in water, and order 49 of 53 clearly different pairs rightly, but its differences are about as far off as the measured ones are large. Against films' etch rates it's 27 kJ/mol (30%) off for Si, Ge and their compounds, and 44 (54%) too low for metals' oxides. It orders only 24 of 35 clear pairs of films rightly, and wrongly makes nitride faster than silica in dilute HF, and Ge slower than Si in H₂O₂."], "members": [{"member": "Si(OH)₃–OSiH₃", "note": "Associative.", "ωB97M-V": 75.9, "PBE0-D3(BJ)": 70.4, "r²SCAN-D4": 62.8, "ωB97M-V in C-PCM": 62.3}, {"member": "Si(CH₃)(OH)₂–OSiH₃", "note": "Associative.", "ωB97M-V": 76.3, "PBE0-D3(BJ)": 72.5, "r²SCAN-D4": 66.1, "LC-ωPBE-D3(BJ)": 86.6, "ωB97M-V in C-PCM": 62.1}]}, {"quantity": "the path's highest free energy above the separate reactants at 25 °C, in kJ/mol", "methods_and_checks": ["Each cluster is a free molecule, whose name gives the bond that breaks after a dash, or as atoms 1 and 2 of its SMILES, and one step's rate isn't a film's etch rate. The functionals' values are def2-TZVPD single points by PySCF 2.15.1, in SMD water unless another continuum is named, on B3LYP-D4's structures, which a learned potential proposed, and with B3LYP-D4's vibrations. Any CCSD(T) is Psi4 1.11's DLPNO, with MP2's correction to the basis limit and ωB97M-V's solvation. The separate reactants are the cluster alone, and the etchant with its waters, each at 1 mol/L but for water, which is pure. Every method's barrier is along the path whose top is the lowest found by ωB97M-V, though it may start from a minimum beside that path, and every method's highest free energy is on that same path, which needn't be the lowest by the other methods. These calculations missed their check against measurements. ωB97M-V's barriers are 13 kJ/mol (17%) off on average for molecules in water, and order 49 of 53 clearly different pairs rightly, but its differences are about as far off as the measured ones are large. Against films' etch rates it's 27 kJ/mol (30%) off for Si, Ge and their compounds, and 44 (54%) too low for metals' oxides. It orders only 24 of 35 clear pairs of films rightly, and wrongly makes nitride faster than silica in dilute HF, and Ge slower than Si in H₂O₂."], "members": [{"member": "Si(OH)₃–OSiH₃", "ωB97M-V": 75.9, "PBE0-D3(BJ)": 70.4, "r²SCAN-D4": 62.8, "ωB97M-V in C-PCM": 62.3}, {"member": "Si(CH₃)(OH)₂–OSiH₃", "ωB97M-V": 76.3, "PBE0-D3(BJ)": 72.5, "r²SCAN-D4": 66.1, "LC-ωPBE-D3(BJ)": 86.6, "ωB97M-V in C-PCM": 62.1}]}]}